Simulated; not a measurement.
{"formula": "HgTlAt", "space_group": "P4/nmm", "property": "relaxed structure and formation energy", "method": {"name": "r²SCAN+rVV10", "program": "our DFT code", "known_error": "On compounds with a large volume per atom in our tests, it missed measured formation enthalpies by 0.06 eV per atom and volumes by 1.7% on average."}, "notes": ["A learned potential took the relaxation's first steps, and DFT finished it. No distortion of lower symmetry was looked for, except any that an order of spins or orbitals brings, so the crystal may be unstable against one.", "The values with spin–orbit coupling rest on a further run, with no atom moved. All the others leave it out. In our tests on six compounds, our DFT code and VASP differed by 0.01 eV per atom on average in the coupling's effect on the formation energy.", "The hull is built from a list of measured and predicted phases of these elements, in the same method. Most of those were relaxed by a learned potential and then loosely by DFT, which in a few left the potential's cell as it was.", "Our list of phases has no other structure of this formula, so none was compared.", "Nearly all the compounds of At from which the hull is built are copies of like elements' compounds, so a missing competing phase is likelier than usual.", "Spin–orbit coupling, left out unless a result names it, is strong in At. In our r²SCAN tests it raised four astatides' formation energies by 0.2 eV per At atom, lowered KAtF₄'s by as much, and narrowed the astatides' gaps by up to 0.9 eV.", "Astatine has no stable isotope, so this crystal is radioactive.", "Without spin–orbit coupling, a narrow gap in r²SCAN+rVV10 of a compound of Sb, Te, Hg or Tl can be too wide as well as too narrow.", "With spin–orbit coupling a gap in r²SCAN+rVV10 is usually too narrow, so it needn't be nearer the real one than the gap without."], "structure": {"origin_choice": 2, "cell": {"a": 4.887, "c": 8.983}, "sites": [["Hg", "2a", 0.75, 0.25, 0], ["Tl", "2c", 0.25, 0.25, 0.2762], ["At", "2c", 0.25, 0.25, 0.6557]], "relaxed_in": "r²SCAN+rVV10", "before_relaxation": {"source": "a guess, made by putting other elements into another crystal's structure, with its cell estimated from like compounds, by learned potentials and a fit to DFT's volumes", "space_group": "P4/nmm", "origin_choice": 2, "cell": {"a": 4.922, "c": 9.422}, "sites": [["Hg", "2a", 0.75, 0.25, 0], ["Tl", "2c", 0.25, 0.25, 0.2785], ["At", "2c", 0.25, 0.25, 0.647]]}}, "values": {"formation_energy_eV_per_atom": -0.358, "energy_above_hull_meV_per_atom": 32, "band_gap_eV": 0.74, "gap_is_direct": false, "least_direct_gap_eV": 1.8, "density_g_per_cm3": 9.52, "volume_Å3_per_atom": 35.75, "magnetic_order": "none", "formation_energy_with_spin_orbit_eV_per_atom": -0.251, "band_gap_with_spin_orbit_eV": 0.58, "least_direct_gap_with_spin_orbit_eV": 1.29, "dimensions_of_bonding": 3, "is_polar": false, "nearest_neighbours_Å": {"Tl–At": 3.41, "Hg–Hg": 3.46}, "neighbours": {"Hg": "4 Hg at 3.46 Å and 4 Tl at 3.48 Å", "Tl": "5 At (1 at 3.41 and 4 at 3.51 Å) and 4 Hg at 3.48 Å", "At": "5 Tl (1 at 3.41 and 4 at 3.51 Å) [AtTl₅ square pyramid]"}, "lowest_mixture_of_other_formulas": [{"formula": "TlAt", "space_group": "Cmcm", "share_of_atoms": 0.667, "formation_energy_eV_per_atom": -0.584, "structure_is_by_analogy": true}, {"formula": "Hg", "share_of_atoms": 0.333}], "energy_above_that_mixture_meV_per_atom": 32}, "notes_on_the_results": {"notes": ["The formation energy is relative to solid Hg, hcp Tl and solid At₂ (a calculated form, as the solid has never been made).", "The relaxed crystal is itself among the listed phases, one built by analogy with a form of TlHgI.", "No moments survive from a start with parallel spins.", "The band gap is indirect, from Z to A. The least direct gap lies at A."]}, "run_times": {"relaxation_and_ground_state": ["The learned potential PET-MAD, first guess at the structure, which DFT may not use (6 atoms): 11 s on 4 vCPUs (Intel Xeon).", "Our DFT code, r²SCAN+rVV10 single point, 2 runs (6 atoms): 12 s (36 k-points) and 40 s (75 k-points, spin-polarised) on 4 vCPUs (Intel Xeon).", "Our DFT code, r²SCAN+rVV10 relaxation, 2 runs (6 atoms): 1.9 min (192 k-points, 8 steps) and 3.2 min (75 k-points, 18 steps) on 4 vCPUs (Intel Xeon).", "Our DFT code, r²SCAN+rVV10 single point with band energies, 2 runs (6 atoms, 75 k-points): 16 s (bands at 15 k-points) and 24 s (bands at 60 k-points) on 4 vCPUs (Intel Xeon).", "Our DFT code, r²SCAN+rVV10+SOC single point with band energies (6 atoms, 36 k-points, bands at 12 k-points): 89 s on 4 vCPUs (Intel Xeon).", "Our DFT code, r²SCAN+rVV10+SOC single point with band energies (6 atoms, 36 k-points, with a search for the band edges over many further k-points): 2.9 min on 16 vCPUs (Intel Xeon).", "Together these used 79 vCPU-minutes."]}}